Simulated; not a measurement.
{"formula": "MgGe2", "space_group": "R-3m", "property": "orbital make-up of the electronic states", "method": {"name": "r²SCAN, with Löwdin's projections of the states", "program": "our DFT code", "known_error": "In our tests on 61 crystals, our DFT code and VASP agreed within 0.05 eV on a centre and 1 point on a share nine times in ten, but another choice of orbitals often changes a share by 10 to 60% of itself, and typically moves a centre by 0.1 eV, or by 0.3 for an early metal's d and 0.7 for a metal's p."}, "notes": ["Our DFT code projects the states on free atoms' orbitals, made orthogonal by Löwdin's method, and our own script averages over energy, so counts and shares are approximate.", "A shell's centre is the mean energy of the middle 80% of its filled states, over all its element's atoms, and its marks are the means around their 10% and 90% points. Its count includes its share of the bonds, so a formally empty shell has one too.", "Energies are from the Fermi level, and states are counted down to −17 eV. A shell may have gaps between its marks, so its centre is a mean and needn't be a level. Weight in a distant band can pull a mark far out, and the centre too.", "Densities of states are of both spins, and are converged to about 5%, except beside narrow peaks and in dips. Those at the Fermi level are averaged over about 0.1 eV, so beside a steep edge they take in its tail.", "The rest of the states lies in shells that aren't named, such as most elements' outer s, or in no orbital, as between the atoms. Most metals' empty p shells aren't projected on, so their neighbours' counts and shares take in part of that weight."], "caution": "The crystal's structure or ground state is in some doubt; see the notes after the results.", "structure": {"cell": {"a": 3.919, "c": 14.026}, "sites": [["Mg", "3a", 0, 0, 0], ["Ge", "6c", 0, 0, 0.208]], "relaxed_in": "r²SCAN", "starting_structure": "a guess, made by putting other elements into another crystal's structure, and relaxing or resizing it with learned potentials"}, "values": {"filled_shells": {"Ge 4s": {"electrons_per_atom": 1.5, "centre_eV": -8.92, "lower_mark_eV": -12.0, "upper_mark_eV": -3.6}, "Ge 4p": {"electrons_per_atom": 3.1, "centre_eV": -3.73, "lower_mark_eV": -8.7, "upper_mark_eV": -1.3}}, "states_at_the_fermi_level_per_eV_per_atom": 0.25, "mean_states_per_eV_per_atom_in_ranges_from_the_fermi_level": {"−1.5 to 0 eV": 0.21, "−0.3 to 0 eV": 0.21, "0 to 0.3 eV": 0.24, "0 to 1.5 eV": 0.32}, "shares_at_the_fermi_level_percent": {"Ge 4p": 51, "Ge 4s": 15, "the rest": 34}, "states_at_the_fermi_level_per_eV_per_atom_of_its_element": {"Ge 4s": 0.055, "Ge 4p": 0.19}}, "ground_state": {"method": "r²SCAN", "program": "our DFT code", "energy_above_hull_meV_per_atom": 127, "magnetic_order": "none"}, "notes_on_the_results": {"notes": ["Within 1.5 eV of the Fermi level the density of states, per eV and atom and averaged over about 0.1 eV, is highest (0.55) at the upper end of that range. Within 1.5 eV of the Fermi level it is lowest (0.11) at −0.60 eV.", "The remaining notes are on the crystal's structure and ground state.", "Learned potentials relaxed some other structures of this formula and put them higher, and DFT didn't calculate them, so one may still be lower."]}, "run_times": {"this_property": ["Our DFT code, r²SCAN single point with density of states (3 atoms, 11×11×11 k-mesh, 20×20×20 k-mesh for the density of states): 22 s on 4 vCPUs (AMD EPYC)."]}}